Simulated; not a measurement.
{"title": "Diffusion of P through VSi₂, as an interstitial", "series": ["Light impurities in VSi₂, between the sites", "P in silicides, between the sites"], "method": "Plane-wave PAW DFT in VASP 6.6.1, in a neutral periodic cell of the ideal crystal, of fixed size, with no spin–orbit coupling. The supercells have no spin, though PBEsol tested the guest's main structures for a moment. The learned potentials PET-MAD-S 1.6 and PET-OMat-S 1.0 proposed structures and shaped the optimiser's steps, and give none of the values. r²SCAN relaxed them with quicker settings: a coarse 2×2×2 k-mesh, a smearing of 0.2 eV, a cutoff of 400 eV, and softer PAW datasets, some with fewer semicore shells. Those also gave the guest's force constants, by central differences with the host held still. Its final energies are single points at 500 eV, with the recommended or harder datasets, on a 5×4×4 mesh in the coarse mesh's density (Harris's energy), extrapolated from a smearing of 0.1 eV to none. For those each structure was given any symmetry that it had within 0.1 Å, and stretched to those datasets' lattice, which was relaxed at 800 eV. r²SCAN+rVV10, PBEsol and RPBE gave single points at those structures on the coarse mesh, stretched to each one's own lattice (for r²SCAN+rVV10 only to first order, by the pressure), and take r²SCAN's correction for the mesh and its force constants. Each relaxed its own gases and elements.", "search": "Between them the potentials found 19 forms and tried 111 paths. r²SCAN's runs on those that could matter numbered 50 for single points, 10 for relaxations and 12 for searches for saddles. Each new saddle that converged was followed down to its ends. Twenty random cases were searched again, harder and from another seed but with the same potentials. They gave no path that was over 0.02 eV (1%) lower. The guest may push out a host atom that stays near, but the crystal has no other defect. In a real film, grain boundaries are often much faster than the lattice.", "definitions": "A migration barrier is the highest saddle of the lowest path found on which the guest can travel without end in those directions, over its lowest form. Directions are on the conventional cell's three axes. The diffusivity is a lone interstitial's, from harmonic transition-state theory for each hop found, summed over the crystal's network of them. It counts only the guest's own vibrations, and leaves out the host's, tunnelling, recrossing, expansion, melting and changes of phase. The theory fails where a barrier is under a few kT, and an error of 0.1 eV is 0.75 decades at 400 °C. The activation energy and D₀ are those of the tangent to ln D against 1/kT. The permeability is the interstitials' steady flux times a film's thickness, with 1 bar of each named gas on one side and no guest on the other. It assumes a dilute solution, surfaces in equilibrium with the gases, and that no compound of the guest forms, so under a reactive gas it's only a coefficient, to be scaled down to the guest's real activity. A relaxation volume is the defect's swelling of the crystal at a fixed shape: the rise in the cell's pressure times its volume, over the bulk modulus for an even scaling of the perfect crystal. A free crystal's can differ much where the crystal is anisotropic or its atoms shift under pressure, and a small one even in sign. The strain energy is roughly what the even swelling would release, and hasn't been taken off.", "known_errors": "We found no sound measurement for this sort of guest and host, so these values are unchecked. In tests, a still finer mesh moved barriers by up to 0.04 eV (3%) in eight cases, harder datasets at 600 eV by up to 0.01 eV (1%) in six, and a self-consistent density by as much in five. The fine mesh's own correction can be 0.2 eV (about 10%), so the path that the coarse one chose may not be quite the lowest. The cell's size wasn't tested. Relaxation volumes come from the coarse mesh, and were up to 12% off for five interstitials, and probably about 20% for copper's vacancy, though one doubtful test gave 50%. A hop that seemed to lie well under the highest had only one single point, which can miss its top.", "host": {"name": "VSi₂", "structure": "CrSi₂ type", "space_group": "P6_222 (180)", "r²SCAN lattice constants, Å": [4.532, 4.532, 6.327], "r²SCAN bulk modulus, under a uniform stretch with no relaxation, GPa": 189, "supercell": "162 sites, about 13 Å or more from their images", "formation energy, eV per atom": {"r²SCAN": -0.46, "r²SCAN+rVV10": -0.49, "PBEsol": -0.59, "RPBE": -0.45}, "r²SCAN mean Bader charges, e": {"V": 0.86, "Si": -0.43}}, "traps": "In r²SCAN, the Si vacancy binds this guest by 6.34 eV. In r²SCAN, the V vacancy binds this guest by 2.91 eV. That vacancy isn't a plain one: with the guest a host atom takes another element's site. With vacancies in equilibrium, r²SCAN has at most about 10^-32 of the guests as interstitials at 400 °C. So a measured diffusivity would be that much lower, unless the guest moves faster with vacancies, which wasn't calculated. Such traps lower the effective diffusivity, but not the steady permeation by interstitials.", "values": {"migration barrier within the (0 0 1) plane, eV": {"static": {"r²SCAN": 1.41, "r²SCAN+rVV10": 1.41, "PBEsol": 1.29, "RPBE": 1.21}, "with zero-point energies": {"r²SCAN": 1.38, "r²SCAN+rVV10": 1.38, "PBEsol": 1.26, "RPBE": 1.18}}, "migration barrier in all three dimensions, eV": {"static": {"r²SCAN": 1.49, "r²SCAN+rVV10": 1.5, "PBEsol": 1.37, "RPBE": 1.26}, "with zero-point energies": {"r²SCAN": 1.46, "r²SCAN+rVV10": 1.46, "PBEsol": 1.34, "RPBE": 1.23}}, "agreement": "r²SCAN, r²SCAN+rVV10, PBEsol and RPBE put the lowest static barrier from 1.21 to 1.41 eV, a spread of 14% of r²SCAN's value.", "directions": "At its barrier, travel within the (0 0 1) plane is by separate channels or layers that run different ways, and one guest keeps to one of them. They meet 1.51 eV over the lowest form, in r²SCAN with the quicker settings.", "diffusivity in the fastest direction": {"direction, in r²SCAN at 400 °C": "within the (0 0 1) plane", "log₁₀ D, with D in m²/s": {"100 °C": {"r²SCAN": -24.9, "r²SCAN+rVV10": -24.9, "PBEsol": -23.3, "RPBE": -22.1}, "400 °C": {"r²SCAN": -16.4, "r²SCAN+rVV10": -16.5, "PBEsol": -15.5, "RPBE": -14.9}, "800 °C": {"r²SCAN": -12.5, "r²SCAN+rVV10": -12.6, "PBEsol": -12.0, "RPBE": -11.6}}, "activation energy at 400 °C, eV": {"r²SCAN": 1.4, "r²SCAN+rVV10": 1.4, "PBEsol": 1.28, "RPBE": 1.19}, "log₁₀ D₀ at 400 °C, with D₀ in m²/s": {"r²SCAN": -5.9, "r²SCAN+rVV10": -5.9, "PBEsol": -6.0, "RPBE": -5.9}}, "diffusivity in the slowest direction": {"direction, in r²SCAN at 400 °C": "along [0 0 1]", "log₁₀ D, with D in m²/s": {"100 °C": {"r²SCAN": -25.7, "r²SCAN+rVV10": -25.7, "PBEsol": -24.0, "RPBE": -22.6}, "400 °C": {"r²SCAN": -16.8, "r²SCAN+rVV10": -16.8, "PBEsol": -15.9, "RPBE": -15.1}, "800 °C": {"r²SCAN": -12.8, "r²SCAN+rVV10": -12.8, "PBEsol": -12.2, "RPBE": -11.7}}, "activation energy at 400 °C, eV": {"r²SCAN": 1.46, "r²SCAN+rVV10": 1.46, "PBEsol": 1.33, "RPBE": 1.23}, "log₁₀ D₀ at 400 °C, with D₀ in m²/s": {"r²SCAN": -5.9, "r²SCAN+rVV10": -5.9, "PBEsol": -5.9, "RPBE": -6.0}}, "log₁₀ of the permeability in the fastest direction, in atoms m⁻¹ s⁻¹": {"under P₂": {"100 °C": {"r²SCAN": -43.5, "r²SCAN+rVV10": -41.5, "PBEsol": -37.4, "RPBE": -42.7}, "400 °C": {"r²SCAN": -16.3, "r²SCAN+rVV10": -15.2, "PBEsol": -12.9, "RPBE": -15.9}, "800 °C": {"r²SCAN": -3.7, "r²SCAN+rVV10": -3.0, "PBEsol": -1.6, "RPBE": -3.4}}, "under PH₃ and H₂": {"100 °C": {"r²SCAN": -49.8, "r²SCAN+rVV10": -47.8, "PBEsol": -45.0, "RPBE": -46.9}, "400 °C": {"r²SCAN": -17.4, "r²SCAN+rVV10": -16.3, "PBEsol": -14.8, "RPBE": -15.7}, "800 °C": {"r²SCAN": -2.2, "r²SCAN+rVV10": -1.6, "PBEsol": -0.6, "RPBE": -1.2}}}}, "the lowest form, in r²SCAN": {"form": "The guest lies 1.66 Å from the nearest site, which is one of Si.", "guest's nearest atoms' distances, Å": {"Si": [2.16, 2.16, 2.16, 2.16], "V": [2.49, 2.49, 2.49, 2.49]}, "guest's Bader charge, e": -2.35, "guest's Bader volume, Å³": 17.5, "quanta of the guest's vibrations, meV": [50, 54, 56], "relaxation volume, Å³": 18.0, "strain energy of the fixed cell, eV": 0.09, "atoms around the guest (x y z from it, Å)": "Si 1.55 0.66 -1.34; Si -0.21 1.67 1.34; Si 0.21 -1.67 1.34; Si -1.55 -0.66 -1.34; V 2.25 -0.04 1.06; V -2.25 0.04 1.06; V -1.16 1.93 -1.06; V 1.16 -1.93 -1.06; Si -1.14 0.60 3.23; Si -1.09 0.69 -3.23; Si 1.14 -0.60 3.23; Si 1.09 -0.69 -3.23"}, "the highest saddle for travel within the (0 0 1) plane, in r²SCAN": {"on a hop in which": "an atom of Si moves 1.15 Å and the guest moves 0.93 Å", "form": "The guest lies 1.23 Å from the nearest site, which is one of Si. Site with no atom of its own within 0.7 Å: Si (1.2 Å from the guest). An atom of Si (2.1 Å from the guest) lies off the sites, or shares one.", "guest's nearest atoms' distances, Å": {"Si": [2.1, 2.14, 2.17, 2.36], "V": [2.29, 2.47, 2.48, 2.7]}, "guest's Bader charge, e": -2.23, "guest's Bader volume, Å³": 16.9, "quanta of the guest's vibrations across the path, meV": [47, 54], "relaxation volume, Å³": 18.7, "strain energy of the fixed cell, eV": 0.1, "atoms around the guest (x y z from it, Å)": "Si 1.76 -0.15 -1.14; Si -1.55 1.23 -0.80; Si -0.18 -1.27 1.74; V -1.34 -1.75 -0.61; Si -0.23 1.68 1.64; V 2.02 0.25 1.40; V 0.94 2.21 -0.62; V -0.16 0.25 -2.68; V -2.40 0.25 1.45; Si 0.97 -3.00 -0.64; Si 2.09 -2.36 1.45"}, "the highest saddle for travel in all three dimensions, in r²SCAN": {"on a hop in which": "an atom of Si moves 1.44 Å and an atom of Si moves 1.27 Å", "form": "The guest is on a site of Si, 0.23 Å from its centre. Site with no atom of its own within 0.7 Å: Si (2.8 Å from the guest). An atom of Si (2.2 Å from the guest) lies off the sites, or shares one. An atom of Si (3.6 Å from the guest) lies off the sites, or shares one.", "guest's nearest atoms' distances, Å": {"Si": [2.23, 2.49, 2.59, 2.64, 2.68], "V": [2.38, 2.43, 2.46, 2.67, 2.7]}, "guest's Bader charge, e": -1.26, "guest's Bader volume, Å³": 15.6, "quanta of the guest's vibrations, meV": [27, 39, 48], "relaxation volume, Å³": 19.5, "strain energy of the fixed cell, eV": 0.11, "atoms around the guest (x y z from it, Å)": "Si 1.79 1.19 0.58; V 0.14 -1.25 -2.02; V -2.08 -1.25 0.07; V -0.96 0.72 2.15; Si 0.16 1.38 -2.07; Si -2.19 1.38 0.06; Si 0.13 -2.63 0.07; V 0.09 2.67 0.07; Si 1.31 -0.64 2.25; V 2.40 -1.24 0.05; Si -2.16 0.08 -2.06; Si -0.98 -1.97 2.19; Si 2.22 -0.05 -2.31; Si 1.14 2.24 2.40"}, "path": {"about": "These hops can be repeated without end, with any steps between forms that differ by under 0.35 Å, which are taken to have no barrier and aren't listed. Energies here are r²SCAN's with the quicker settings, which can be 0.1 eV or more off, over form A, which is the lowest. A form with no energy wasn't fully relaxed in DFT, and its shape may be a learned potential's.", "forms": {"A": {"energy, eV": 0.0, "form": "The guest lies 1.66 Å from the nearest site, which is one of Si.", "guest's nearest atoms' distances, Å": {"Si": [2.16, 2.16, 2.16, 2.16], "V": [2.49, 2.49, 2.49, 2.49]}}, "B": {"energy, eV": 1.25, "form": "The guest is on a site of Si, 0.56 Å from its centre. An atom of Si (2.1 Å from the guest) lies off the sites, or shares one.", "guest's nearest atoms' distances, Å": {"Si": [2.11, 2.24, 2.34, 2.74], "V": [2.28, 2.43, 2.61, 2.73]}}, "C": {"energy, eV": 1.35, "form": "The guest lies 0.81 Å from the nearest site, which is one of Si. Site with no atom of its own within 0.7 Å: Si (0.8 Å from the guest). An atom of Si (2.1 Å from the guest) lies off the sites, or shares one.", "guest's nearest atoms' distances, Å": {"Si": [2.09, 2.22, 2.24, 2.61], "V": [2.25, 2.44, 2.51, 2.54]}}, "D": {"energy, eV": 1.08, "form": "The guest lies 1.69 Å from the nearest site, which is one of Si.", "guest's nearest atoms' distances, Å": {"Si": [2.14, 2.14, 2.14, 2.14], "V": [2.41, 2.41, 2.41, 2.41]}}}, "hops": [{"from": "A", "to": "B", "in which": "the guest moves 1.16 Å and an atom of Si moves 1.11 Å", "top, eV": 1.26}, {"from": "B", "to": "C", "in which": "the guest moves 0.77 Å", "top, eV": 1.36}, {"from": "C", "to": "D", "in which": "an atom of Si moves 1.15 Å and the guest moves 0.93 Å", "top, eV": 1.41}, {"from": "D", "to": "C", "in which": "an atom of Si moves 1.15 Å and the guest moves 0.93 Å", "top, eV": 1.41}, {"from": "C", "to": "B", "in which": "the guest moves 0.77 Å", "top, eV": 1.36}, {"from": "B", "to": "A", "in which": "the guest moves 1.16 Å and an atom of Si moves 1.11 Å", "top, eV": 1.26}]}, "notes_on_the_results": {"doubts": ["At a limiting saddle it's mostly the host's atoms that move, so its prefactor assumes a quantum of 20 meV for them."]}, "run_times": ["a perfect crystal, relaxed in r²SCAN in VASP, 4 runs (1 to 9 atoms): 64 to 695 s each on 32 vCPUs (AMD EPYC, Intel Xeon).", "a perfect crystal, relaxed in PBEsol in VASP, 3 runs (1 to 9 atoms): 35 to 189 s each on 32 vCPUs (AMD EPYC, Intel Xeon).", "a perfect crystal, relaxed in RPBE in VASP, 3 runs (1 to 9 atoms): 33 to 356 s each on 32 vCPUs (AMD EPYC, Intel Xeon).", "a perfect crystal, relaxed in r²SCAN+rVV10 in VASP, 3 runs (1 to 9 atoms): 77 to 387 s each on 32 vCPUs (AMD EPYC).", "a reference gas, relaxed in r²SCAN in VASP, with its vibrations, 3 runs (2 to 4 atoms): 186 to 377 s each on 16 vCPUs (AMD EPYC).", "a reference gas, relaxed in PBEsol in VASP, with its vibrations, 3 runs (2 to 4 atoms): 65 to 195 s each on 16 vCPUs (AMD EPYC, Intel Xeon).", "a reference gas, relaxed in RPBE in VASP, with its vibrations, 3 runs (2 to 4 atoms): 90 to 153 s each on 16 vCPUs (AMD EPYC).", "a reference gas, relaxed in r²SCAN+rVV10 in VASP, with its vibrations, 3 runs (2 to 4 atoms): 446 to 859 s each on 16 vCPUs (AMD EPYC).", "single points in r²SCAN and r²SCAN+rVV10 in VASP, with Bader charges by critic2, and r²SCAN's levels on the fine mesh, 8 runs (162 to 163 atoms): 5,026 to 11,110 s each on 32 vCPUs (AMD EPYC, Intel Xeon).", "a PBEsol single point in VASP, on the coarse mesh, 8 runs (162 to 163 atoms): 1,300 to 1,842 s each on 16 vCPUs (AMD EPYC, Intel Xeon).", "a RPBE single point in VASP, on the coarse mesh, 8 runs (162 to 163 atoms): 1,456 to 2,322 s each on 16 vCPUs (AMD EPYC, Intel Xeon).", "a search for forms and paths with the learned potential PET-MAD-S 1.6, which only proposes structures (163 atoms): 1,460 s on 8 vCPUs (AMD EPYC).", "a search for forms and paths with the learned potential PET-OMat-S 1.0, which only proposes structures (163 atoms): 703 s on 8 vCPUs (Intel Xeon).", "the choice of the next runs, with any further paths from the learned potential PET-MAD-S 1.6, 17 runs: 2 to 350 s each on 4 vCPUs (AMD EPYC, Intel Xeon).", "a r²SCAN single point in VASP, to screen a proposed structure, 50 runs (163 atoms): 1,053 to 2,887 s each on 16 vCPUs (AMD EPYC, Intel Xeon).", "a r²SCAN relaxation in VASP, with the guest's force constants, 10 runs (163 atoms): 2,876 to 6,438 s each on 32 vCPUs (AMD EPYC, Intel Xeon).", "a r²SCAN search for a saddle in VASP, with the guest's force constants and a descent to its ends, 11 runs (163 atoms): 2,752 to 9,636 s each on 32 vCPUs (AMD EPYC, Intel Xeon).", "a r²SCAN search for a saddle in VASP, from an elastic band, with the guest's force constants and a descent to its ends (163 atoms): 20,496 s on 32 vCPUs (AMD EPYC).", "PBEsol single points in VASP, with and without spin, 2 runs (163 atoms): 3,299 to 3,599 s each on 16 vCPUs (Intel Xeon)."]}